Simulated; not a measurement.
{"series": "Local modes of Si_Al–H_i in α-Al₂O₃, by charge", "what_changes": "the charge", "about": "These values are gathered from the members' own records, and the series may have further members that aren't given here. A pair of members is compared in the methods that have both. The methods disagree on it if two put it in opposite orders, each by more than any stated margin, and it's otherwise too close to tell if one is within that margin. Signs are counted likewise. A percentage is null where the mean size is within the margin. Agreement between methods doesn't show that they're right.", "quantities": [{"quantity": "the harmonic wavenumber of the highest local vibrational mode of the defect's light atoms and their neighbours, in cm⁻¹", "methods_and_checks": ["Plane-wave PAW DFT in VASP, by finite displacements, in cells of 64 to 224 sites. Each method relaxes the defect itself, on one fixed lattice. A mode counts as local only outside the host's phonon bands, so a defect with none may still vibrate faster than one whose mode lies in a gap between them. Another method's value is for the mode that is highest in r²SCAN, though it may not be that method's own highest. It's r²SCAN's value times their ratio, which may be from a smaller cell or fewer k-points. A small v is a vacancy. For modes of H, r²SCAN passed a check against 43 measured lines, mostly stretches, in Si, Ge, III–V and II–VI compounds and oxides. Taking the anharmonic fundamental where one is given, it was 3.3% off on average and 12% at worst, and its changes between defects in one host were 15% off, with the right sign in all 61 that were over 3%. Ten of those stretches have only a harmonic value, which was 5% too high on average. With the same anharmonic shifts, HSE06 was about 4% off (mostly too high), PBEsol 6% (mostly too low) and RPBE 3%."], "members": [{"member": "-1", "note": "In r²SCAN it lies 223% above the host's phonon bands. The light atom with the largest share is H (98%), which is nearest to Si at 1.40 Å and Al at 1.77 Å.", "r²SCAN": 2833.0, "HSE06": 2848.0, "PBEsol": 2681.0, "RPBE": 2732.0}, {"member": "0", "note": "In r²SCAN it lies 216% above the host's phonon bands. The light atom with the largest share is H (97%), which is nearest to Si at 1.39 Å. Its form may be metastable in r²SCAN.", "r²SCAN": 2769.0, "HSE06": 2782.0, "PBEsol": 2542.0, "RPBE": 2584.0}], "agreement": {"margin": 10.0, "all methods": {"on_each_member's_sign": {"agree": 2, "disagree": 0}, "on_each_pair's_order": {"agree": 1, "disagree": 0}}, "HSE06 against r²SCAN": {"on_each_member's_sign": {"agree": 2, "disagree": 0}, "on_each_pair's_order": {"agree": 1, "disagree": 0}, "mean_difference": 14.0, "mean_absolute_difference_as_percent_of_the_mean_size": 0.5, "mean_absolute_difference_in_changes_between_members_as_percent_of_their_mean_size": 3.1}, "PBEsol against r²SCAN": {"on_each_member's_sign": {"agree": 2, "disagree": 0}, "on_each_pair's_order": {"agree": 1, "disagree": 0}, "mean_difference": -190.0, "mean_absolute_difference_as_percent_of_the_mean_size": 6.8, "mean_absolute_difference_in_changes_between_members_as_percent_of_their_mean_size": 117.2}, "RPBE against r²SCAN": {"on_each_member's_sign": {"agree": 2, "disagree": 0}, "on_each_pair's_order": {"agree": 1, "disagree": 0}, "mean_difference": -143.0, "mean_absolute_difference_as_percent_of_the_mean_size": 5.1, "mean_absolute_difference_in_changes_between_members_as_percent_of_their_mean_size": 131.2}}}]}